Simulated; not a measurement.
{"formula": "La5AgSi3", "space_group": "P-62m", "property": "orbital make-up of the electronic states", "method": {"name": "r²SCAN, with Löwdin's projections of the states", "program": "our DFT code", "known_error": "In our tests on 61 crystals, our DFT code and VASP agreed within 0.05 eV on a centre and 1 point on a share nine times in ten, but another choice of orbitals often changes a share by 10 to 60% of itself, and typically moves a centre by 0.1 eV, or by 0.3 for an early metal's d and 0.7 for a metal's p."}, "notes": ["Our DFT code projects the states on free atoms' orbitals, made orthogonal by Löwdin's method, and our own script averages over energy, so counts and shares are approximate.", "A shell's centre is the mean energy of the middle 80% of its filled states, over all its element's atoms, and its marks are the means around their 10% and 90% points. Its count includes its share of the bonds, so a formally empty shell has one too.", "Energies are from the Fermi level, and states are counted down to −12 eV, or −17 for La 5d and Si 3p. A shell may have gaps between its marks, so its centre is a mean and needn't be a level. Weight in a distant band can pull a mark far out, and the centre too.", "Densities of states are of both spins, and are converged to about 5%, except beside narrow peaks and in dips. Those at the Fermi level are averaged over about 0.1 eV, so beside a steep edge they take in its tail.", "The rest of the states lies in shells that aren't named, such as most elements' outer s, or in no orbital, as between the atoms. Most metals' empty p shells aren't projected on, so their neighbours' counts and shares take in part of that weight.", "The d shell of La is wide enough to take in part of the neighbours' states, so its weight in the filled states and at the Fermi level can be too high.", "The f shell of La is empty in the free atom, so its count is mixed in from other states, and its weight in the filled states and at the Fermi level depends much on the projection.", "The remaining notes are on the crystal's structure and ground state.", "r²SCAN can give a metal moments that are too large, or that the real one lacks, and can choose the wrong order."], "values": {"filled_shells": {"La 5d": {"electrons_per_atom": 2.1, "centre_eV": -1.83, "lower_mark_eV": -5.9, "upper_mark_eV": -0.4}, "La 4f": {"electrons_per_atom": 0.2, "centre_eV": -1.25, "lower_mark_eV": -4.2, "upper_mark_eV": -0.3}, "Ag 4d": {"electrons_per_atom": 9.7, "centre_eV": -5.21, "lower_mark_eV": -5.7, "upper_mark_eV": -4.9}, "Si 3p": {"electrons_per_atom": 3.0, "centre_eV": -1.55, "lower_mark_eV": -2.7, "upper_mark_eV": -0.6}}, "states_at_the_fermi_level_per_eV_per_atom": 0.41, "mean_states_per_eV_per_atom_in_ranges_from_the_fermi_level": {"−1.5 to 0 eV": 0.85, "−0.3 to 0 eV": 0.37, "0 to 0.3 eV": 0.8, "0 to 1.5 eV": 0.93}, "shares_at_the_fermi_level_percent": {"La 5d": 75, "Si 3p": 12, "La 4f": 7, "the rest": 7}, "states_at_the_fermi_level_per_eV_per_atom_of_its_element": {"La 5d": 0.55, "La 4f": 0.049, "Ag 4d": 0.015, "Si 3p": 0.14}}, "structure": {"cell": {"a": 9.279, "c": 6.756}, "sites": [["La", "3f", 0.2697, 0, 0], ["La", "3g", 0.7016, 0, 0.5], ["La", "4h", "1/3", "2/3", 0.2329], ["Ag", "2e", 0, 0, 0.2892], ["Si", "3f", 0.6174, 0, 0], ["Si", "3g", 0.3656, 0, 0.5]], "relaxed_in": "r²SCAN", "starting_structure": "a guess, made by putting other elements into another crystal's structure, and relaxing or resizing it with learned potentials"}, "ground_state": {"method": "r²SCAN", "program": "our DFT code", "energy_above_hull_meV_per_atom": 91, "magnetic_order": "ferromagnetic"}, "notes_on_the_results": {"notes": ["Within 1.5 eV of the Fermi level the density of states, per eV and atom and averaged over about 0.1 eV, is highest (1.33) at −1.25 eV. It stays above half of that from −2.03 to −0.38 eV, which reaches beyond those 1.5 eV. Within 1.5 eV of the Fermi level it is lowest (0.33) at −0.10 eV.", "The remaining notes are on the crystal's structure and ground state.", "The crystal's relaxation began in space group P6_3/mcm with 18 atoms in the primitive cell, and didn't keep that symmetry."]}, "run_times": {"this_property": ["Our DFT code, r²SCAN single point with density of states (36 atoms, 75 k-points, 320-point k-mesh for the density of states, spin-polarised): 6.6 min on 16 vCPUs (AMD EPYC)."]}}